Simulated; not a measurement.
{"formula": "Zr2GaTe", "space_group": "Cmcm", "property": "orbital make-up of the electronic states", "method": {"name": "r²SCAN+rVV10, with Löwdin's projections of the states", "program": "our DFT code", "known_error": "In our tests on 61 crystals, our DFT code and VASP agreed within 0.05 eV on a centre and 1 point on a share nine times in ten, but another choice of orbitals often changes a share by 10 to 60% of itself, and typically moves a centre by 0.1 eV, or by 0.3 for an early metal's d and 0.7 for a metal's p."}, "notes": ["Our DFT code projects the states on free atoms' orbitals, made orthogonal by Löwdin's method, and our own script averages over energy, so counts and shares are approximate.", "A shell's centre is the mean energy of the middle 80% of its filled states, over all its element's atoms, and its marks are the means around their 10% and 90% points. Its count includes its share of the bonds, so a formally empty shell has one too.", "Energies are from the Fermi level, and states are counted down to −17 eV. A shell may have gaps between its marks, so its centre is a mean and needn't be a level. Weight in a distant band can pull a mark far out, and the centre too.", "Densities of states are of both spins, and are converged to about 5%, except beside narrow peaks and in dips. Those at the Fermi level are averaged over about 0.1 eV, so beside a steep edge they take in its tail.", "The rest of the states lies in shells that aren't named, such as most elements' outer s, or in no orbital, as between the atoms. Most metals' empty p shells aren't projected on, so their neighbours' counts and shares take in part of that weight.", "These states are calculated without spin–orbit coupling, which would split Te 5p."], "values": {"filled_shells": {"Zr 4d": {"electrons_per_atom": 3.1, "centre_eV": -2.01, "lower_mark_eV": -5.7, "upper_mark_eV": -0.4}, "Ga 4s": {"electrons_per_atom": 1.0, "centre_eV": -6.92, "lower_mark_eV": -9.1, "upper_mark_eV": -3.7}, "Ga 4p": {"electrons_per_atom": 2.4, "centre_eV": -2.66, "lower_mark_eV": -6.7, "upper_mark_eV": -1.0}, "Te 5s": {"electrons_per_atom": 1.7, "centre_eV": -12.24, "lower_mark_eV": -12.9, "upper_mark_eV": -9.6}, "Te 5p": {"electrons_per_atom": 4.4, "centre_eV": -3.93, "lower_mark_eV": -5.6, "upper_mark_eV": -2.3}}, "states_at_the_fermi_level_per_eV_per_atom": 0.36, "mean_states_per_eV_per_atom_in_ranges_from_the_fermi_level": {"−1.5 to 0 eV": 0.65, "−0.3 to 0 eV": 0.42, "0 to 0.3 eV": 0.41, "0 to 1.5 eV": 0.57}, "shares_at_the_fermi_level_percent": {"Zr 4d": 83, "Ga 4p": 7, "Te 5p": 4, "Te 5s": 1, "the rest": 5}, "states_at_the_fermi_level_per_eV_per_atom_of_its_element": {"Zr 4d": 0.59, "Ga 4s": 0.006, "Ga 4p": 0.095, "Te 5s": 0.008, "Te 5p": 0.062}}, "structure": {"cell": {"a": 3.808, "b": 24.277, "c": 3.834}, "sites": [["Zr", "4c", 0, 0.0645, 0.25], ["Zr", "4c", 0, 0.3548, 0.25], ["Ga", "4c", 0, 0.4677, 0.25], ["Te", "4c", 0, 0.1915, 0.25]], "relaxed_in": "r²SCAN+rVV10", "starting_structure": "a guess, made by putting other elements into another crystal's structure, and relaxing or resizing it with learned potentials"}, "ground_state": {"method": "r²SCAN+rVV10", "program": "our DFT code", "energy_above_hull_meV_per_atom": 0, "magnetic_order": "none"}, "notes_on_the_results": {"notes": ["Within 1.5 eV of the Fermi level the density of states, per eV and atom and averaged over about 0.1 eV, is highest (1.27) at −1.10 eV. It stays above half of that from −1.28 to −0.78 eV. Within 1.5 eV of the Fermi level it is lowest (0.35) at +0.55 eV."]}, "run_times": {"this_property": ["Our DFT code, r²SCAN+rVV10 single point with density of states (8 atoms, 900 k-points, 5,508-point k-mesh for the density of states): 54 s on 16 vCPUs (AMD EPYC)."]}}